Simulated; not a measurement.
{"reaction": "Rh(Me-amd)(CO)2 + HCl → RhCl(CO)2 + HMe-amd", "what": "Protolysis in the gas: the Cl of HCl takes the place of Me-amd on Rh, and that leaves with its H.", "abbreviations": {"HMe-amd": "N,N'-dimethylacetamidine, C4H10N2", "Me-amd": "N,N'-dimethylacetamidinate, C4H9N2"}, "about": "One reaction of two uncharged molecules in the gas. The first is a precursor for atomic layer or chemical vapour deposition, a fragment of one or the product of its earlier exchanges, and the other a co-reactant, etchant, by-product or radical that it may meet. Such reactions run where doses overlap, and are only analogues of those on a surface. The reaction was listed by rule, so the same pair may react faster in another way, and its molecules may never have been made. Each is taken as a monomer, though some, such as BH3 and many of Al's, dimerise. Formulas show which atoms are joined, and no multiple bonds.", "method": {"program": "PySCF 2.15.1, in Gaussian basis sets with density fitting. Elements beyond Kr have scalar-relativistic core potentials, and lighter ones no relativity.", "search": "The learned potential OrbMol-v2 searched each molecule's shapes, conformers and spins. It sought the path from random guesses with the bonds half made, and by drawing the free molecules together, and followed each saddle down on both sides. Isomers of one complex are taken to interconvert freely.", "structures": "The lowest few forms of each molecule and the lowest path's saddles were relaxed in ωB97X-D3(BJ), in def2-TZVP with def2-SVP on C and H. So were that path's intermediates, and the reactants' complex and the deepest one where the potential binds them by over 34 kJ/mol, in one whole spin. That functional also gave the harmonic vibrations (by finite differences), the dipoles, the Mayer bond orders and the Hirshfeld charges, whose free atoms are spherical, spin-restricted Hartree–Fock ones.", "energies": "Single points on those structures in def2-TZVPD, with no counterpoise correction. ωB97M-V is the main method, and each molecule has the spin that is lowest in it. Open shells are unrestricted, and so is a singlet saddle, pair's complex or molecule with a partly filled d shell, where ωB97X-D3(BJ) finds that lower. Those states were tested for stability only in that functional, from which the others start. The d⁰ molecules of Cr, Ru and Os were tested too, unless a doubt says otherwise, but are taken as open shells only where all four functionals prefer that by 8 kJ/mol or more, since exact exchange favours it. Other singlet molecules are restricted and untested. r²SCAN has no exact exchange, and usually puts barriers too low. Spin–orbit coupling is left out, but for the levels of free O, OH and halogen atoms, which are from separate first-order PBE0 runs in our DFT code.", "thermal_terms": "Ideal gases at 1 bar, of rigid rotors with unscaled harmonic vibrations, each in one conformer. The entropy of modes under about 100 cm⁻¹ is damped by Grimme's formula. All the methods share these terms.", "rates": "Transition-state theory from the free reactants over each saddle, with Eckart's tunnelling. That is in series with their meeting, as hard spheres 5 Å across, and with the products' parting, by detailed balance with such a meeting (or for a single product, with its falling apart at kT/h). They're forward rates, in the limit of high pressure, with any complex in a steady state. An error of 10 kJ/mol changes one eightfold at 300 °C. The shared entropies' error can be tenfold too, and isn't in the spread."}, "known_errors": ["Against measurements on small molecules, ωB97M-V missed three of our five marks. Its reaction enthalpies are off by 7 kJ/mol on average (8%) in 27 cases with no transition metal, which passed, and by 20 (24%) in 14 with one, which missed. Its 16 rates of abstraction are off threefold on average, which passed. Its 12 other rates are off twentyfold, and their changes between like cases by 106%, which missed. The worst are its only two of transition metals: Ti(NMe2)4 with NH3 is ten million times too slow, for no known reason, and Fe(CO)4 with H2, which changes spin, 20,000 times too fast. Its 20 activation energies are off by 7 kJ/mol (42%), which missed. In that order CCSD(T), which lacks that Ti case, is off by 6%, 16%, elevenfold, eightfold and 21%. Four more cases have no calculated rate. Nearly all the rates are of silanes and germanes, and none is of Mo, W, Ru, Rh or Ir, nor of an exchange between centres, a silylation, an addition to an oxo or a transfer of O.", "In 47 random cases with a rate, most of them small, a separate search from other random starts gave one over ten times higher in 1 (2%), by 300,000 times, and over ten times lower in 2.", "DFT refines only the potential's lowest saddle for a stage, unless that fails. "], "molecules": {"Rh(Me-amd)(CO)2": {"spin": "singlet", "reacting_bonds": ["Rh–N 2.07 Å, order 0.47; summed over that group's 2 donor atoms, 0.93"], "charges_e": ["Rh +0.22"], "dipole_D": 3.68, "symmetry_number": 1}, "HCl": {"spin": "singlet", "reacting_bonds": ["H–Cl 1.28 Å, order 0.99"], "dipole_D": 1.26, "symmetry_number": 1}, "RhCl(CO)2": {"spin": "singlet", "reacting_bonds": ["Rh–Cl 2.24 Å, order 0.84"], "charges_e": ["Rh +0.27"], "dipole_D": 3.4, "symmetry_number": 1}, "HMe-amd": {"spin": "singlet", "reacting_bonds": ["H–N 1.00 Å, order 0.97"], "dipole_D": 2.53, "symmetry_number": 1}}, "reaction_enthalpy_at_298_K_kJ_mol": {"ωB97M-V": 43.8, "PW6B95-D3(BJ)": 41.8, "PBE0-D3(BJ)": 44.2, "r²SCAN-D4": 51.4, "range": "9.6 kJ/mol, 21% of their mean size", "signs": "agree"}, "of_which_zero_point_kJ_mol": 11.7, "reaction_entropy_at_298_K_J_mol_K": 50.5, "ωB97M-V_reaction_free_energy_at_1_bar_kJ_mol": {"100 °C": 24.2, "200 °C": 18.2, "300 °C": 12.1, "400 °C": 6.0}, "paths": [{"whole_spin": "singlet", "tries": 216, "path": "The lowest found. A lower one may exist.", "stages": [{"saddle_between": "the reactants' complex and the products' complex, by descents in DFT", "imaginary_mode_cm-1": "47i", "enthalpy_over_the_free_reactants_at_298_K_kJ_mol": {"ωB97M-V": -22.8, "PW6B95-D3(BJ)": -18.4, "PBE0-D3(BJ)": -28.7, "r²SCAN-D4": -26.8, "range": "10.3 kJ/mol, 43% of their mean size", "signs": "agree"}, "of_which_zero_point_kJ_mol": 9.2, "entropy_at_298_K_J_mol_K": -154.0, "parting": ["Rh–N 2.08 Å, order 0.35; summed over that group's 2 donor atoms, 0.72", "H–Cl 1.68 Å, order 0.51"], "forming": ["Rh–Cl 3.31 Å, order 0.15", "H–N 1.16 Å, order 0.54"], "charge_on_the_first_reactants_atoms_e": 0.42, "structure_Å": "Rh 0.00 0.00 0.00; C 2.33 0.00 2.32; H 2.77 -0.94 1.96; H 2.88 0.84 1.88; H 2.45 0.02 3.42; N 0.93 0.01 1.93; C 0.09 1.07 2.33; C 0.31 1.80 3.61; H 1.30 2.29 3.59; H 0.31 1.08 4.44; H -0.46 2.56 3.79; N -0.84 1.23 1.45; C -1.97 2.12 1.54; H -2.89 1.54 1.38; H -2.04 2.64 2.51; H -1.91 2.87 0.74; C -1.03 0.35 -1.51; O -1.66 0.60 -2.42; C 1.06 -1.22 -0.95; O 1.72 -1.97 -1.50; Cl -0.47 -2.42 2.20; H 0.41 -0.99 2.18"}], "lowest_complexes_found": [{"what": "the products' complex", "enthalpy_over_the_free_reactants_at_298_K_kJ_mol": {"ωB97M-V": -135.2, "PW6B95-D3(BJ)": -131.4, "PBE0-D3(BJ)": -135.1, "r²SCAN-D4": -131.5, "range": "3.8 kJ/mol, 3% of their mean size", "signs": "agree"}, "entropy_at_298_K_J_mol_K": -135.3, "parting": ["Rh–N 2.10 Å, order 0.34", "H–Cl 2.44 Å, order 0.08"], "forming": ["Rh–Cl 2.34 Å, order 0.72", "H–N 1.01 Å, order 0.93"], "charge_on_the_first_reactants_atoms_e": 0.27}, {"what": "the reactants' complex", "enthalpy_over_the_free_reactants_at_298_K_kJ_mol": {"ωB97M-V": -30.9, "PW6B95-D3(BJ)": -28.0, "PBE0-D3(BJ)": -36.2, "r²SCAN-D4": -35.2, "range": "8.2 kJ/mol, 25% of their mean size", "signs": "agree"}, "entropy_at_298_K_J_mol_K": -127.1, "parting": ["Rh–N 2.07 Å, order 0.43; summed over that group's 2 donor atoms, 0.84", "H–Cl 1.33 Å, order 0.89"], "forming": ["Rh–Cl 3.91 Å, order 0.04", "H–N 1.72 Å, order 0.06"], "charge_on_the_first_reactants_atoms_e": 0.14}]}], "rates": {"°C": [100, 200, 300, 400], "log10_rate_constant_cm3_per_molecule_and_s": {"ωB97M-V": [-12.9, -12.0, -12.2, -12.4], "PW6B95-D3(BJ)": [-12.7, -12.3, -12.6, -12.7], "PBE0-D3(BJ)": [-13.0, -11.7, -11.7, -11.9], "r²SCAN-D4": [-14.0, -12.4, -11.9, -12.1], "range": [1.3, 0.7, 0.9, 0.8]}, "ωB97M-V_log10_chance_per_collision": [-3.5, -2.6, -2.9, -3.1], "ωB97M-V_limited_at_300_°C_by": "a saddle", "ωB97M-V_tunnelling_factor_at_the_highest_saddle": [1.0, 1.0, 1.0, 1.0]}, "doubts": ["Some of these results are doubtful; see the notes after them."], "notes_on_the_results": {"doubts": ["Its highest saddle lies below the free reactants in electronic energy, where transition-state theory overstates the rate. No barrier was sought on the way into the complex before it.", "At 100 °C and 1 bar a complex's free energy in ωB97M-V is 84 kJ/mol under both the free reactants' and the products'. So once collisions have cooled it the pair can be held there, and the products may come far more slowly than this rate, which counts only free reactants."]}, "run_times": ["search over shapes, conformers and spins, with the learned potential OrbMol-v2, 4 runs (2 to 20 atoms): 10 to 113 s each on 4 vCPUs (AMD EPYC).", "ωB97X-D3(BJ) relaxations and vibrations, and single points in four functionals, in PySCF, 2 runs (6 to 20 atoms): 1,319 to 1,873 s each on 16 vCPUs (AMD EPYC).", "ωB97X-D3(BJ) relaxations and vibrations, and single points in four functionals, in PySCF (2 atoms): 8 s on 4 vCPUs (AMD EPYC).", "ωB97X-D3(BJ) relaxations and vibrations, and single points in four functionals, in PySCF (16 atoms): 518 s on 8 vCPUs (Intel Xeon).", "search for a reaction's path, with the learned potential OrbMol-v2, 2 runs (22 atoms): 913 to 2,069 s each on 16 vCPUs (AMD EPYC).", "ωB97X-D3(BJ) saddle search and vibrations, and single points in four functionals, in PySCF (22 atoms): 6,327 s on 16 vCPUs (AMD EPYC).", "ωB97X-D3(BJ) relaxation of a complex, its vibrations, and single points in four functionals, in PySCF, 2 runs (22 atoms): 2,172 to 2,579 s each on 16 vCPUs (AMD EPYC)."]}